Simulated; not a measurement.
{"material": "I4₁/amd WB(001) on P2₁/c La₂SiO₅(010)", "family": "metals on semiconductors and insulators", "design": {"substrate": "La2SiO5", "film": "WB", "fit": 1}, "method": "One abrupt interface between two stoichiometric slabs in vacuum, at 0 K, with the film strained to the substrate. Indices are on the axes of each space group's standard setting. Each crystal was relaxed beforehand in r²SCAN+rVV10 in VASP. The learned potential PET-MAD ranked its faces and endings, and with D3 chose the arrangement, and but for magnetic metals and some other magnets set the film's thinning and inner displacements and each slab's far face, which DFT holds as they are. r²SCAN+rVV10 in our DFT code (PAW, 480 eV, dipole correction) relaxed up to 6 Å on each side of the interface, and the same atoms of each slab alone, for up to three pairs of endings. The values are those of the pair with the highest work of separation less the cost of its two cuts, which is the potential's less what the bare slabs gain in DFT. Band edges are those of the unstrained bulk crystals in HSE06, plus any spin–orbit shift from r²SCAN in VASP, lined up by the atoms' potentials in each slab's middle, and followed to the interface along any field there.", "check_against_measurements": {"summary": "The barriers were compared with published measurements on 249 pairs, whatever face was measured and with a pair's two barriers related by its measured gap, and were 0.45 eV off for electrons and 0.53 for holes (root mean square), with the largest misses on wide gaps. Their differences between two substrates under one metal beat predicting none, though for electrons only narrowly without the gaps of over 5 eV, but those between two metals on one substrate didn't: they were 0.44 eV off against 0.38, though 70% of those measured at 0.2 eV or more had the right sign. The works were compared with those of 62 pairs, mostly from liquid drops on ceramics or glass and then raised by 28% (the median by which the solid metals' calculated surface energies exceed their liquids' measured surface tensions), and were 0.76 J/m² too high on average, most of all on nitrides, SiC and diamond, and their differences were worse than predicting none (1.04 against 0.54 J/m²). The dipole is unchecked. Where two metals' barriers were calculated to differ by 0.65 eV or more, the measured difference was typically a third of that, so a ranking of metals is the calculation's, and may not hold in real contacts. The 25 electron barriers that were calculated at 0.6 eV or less, with 1.5 eV or more for holes, were 0.5 eV too low on average. About a fifth of the library was added after this comparison: most of its magnets, ordered alloys and semimetals, every crystal of over 24 atoms, and those with Pr, Nd or a noble gas. Eleven electron barriers with those metals, seven of them Cr's, were then 0.77 eV off, or 0.43 without Cr on BN, which was 2.2 eV too low. Three more were stopped unfinished.", "properties": {"electron barrier": {"bar": "missed, with an error in a change of substrate of 0.63 eV, against a bar of 0.40 and 1.31 for predicting no change", "least_change_taken_as_resolved": "0.65 eV"}, "hole barrier": {"bar": "missed, with an error in a change of substrate of 0.80 eV, against a bar of 0.40 and 1.71 for predicting no change", "least_change_taken_as_resolved": "0.8 eV"}}, "failed": {"a barrier's change between two metals on one substrate": "an error of 0.44 eV, against a bar of 0.40 and 0.38 for predicting no change", "work of separation": "an error in a change of 1.04 J/m², against a bar of 0.45 and 0.54 for predicting no change"}}, "known_limit": "Against measurements of liquid metals on crystals with a gap, this method's works of separation did worse than predicting no change. They are those of ideal, clean faces, and can be many times the measured ones, above all on diamond, SiC and nitrides.", "warnings": ["Only those faces of La₂SiO₅ that have small cells were tried, so it may have one of lower energy.", "Nothing tests how far the two crystals would react in time, or whether this interface could be grown. Other faces, endings or oxygen contents can give very different values."], "substrate": {"formula": "La2SiO5", "space_group": "P2_1/c", "lattice_lengths_A": [9.279, 7.502, 7.012], "face": "(010)", "cells_in_the_ending": 1, "outer_planes_before_relaxing": "O, La₂O₂ at 0.8 Å, SiO at 1.3 Å, O at 1.6 Å", "on_the_relaxed_bare_face": "each element's outermost atom lies at a depth of 0.0 Å for O, 0.9 Å for La and 1.2 Å for Si", "hse06_gap_eV": 6.24, "r2scan_rvv10_gap_without_spin_orbit_coupling_eV": 5.07, "spin_orbit_coupling_included": true, "bare_ionisation_energy_eV": 6.88, "bare_electron_affinity_eV": 0.64}, "film": {"formula": "WB", "space_group": "I4_1/amd", "lattice_lengths_A": [3.123, 3.123, 16.836], "face": "(001)", "cells_in_the_ending": 1, "outer_planes_before_relaxing": "B, W at 0.7 Å, W at 2.5 Å", "on_the_relaxed_bare_face": "each element's outermost atom lies at a depth of 0.0 Å for B and 0.5 Å for W", "note": "The lattice lengths are the unstrained crystal's, and the bare levels the strained film's.", "bare_work_function_eV": 4.68}, "fit": "13 cells of WB(001) on 2 of La₂SiO₅(010), with [1-20] along [001], in 123.3 Å² and 316 atoms; the film is strained by +0.6% and −3.3% in the plane and +1.4% along its normal", "values": {"electron_barrier_eV": 2.8, "hole_barrier_eV": 3.44, "work_of_separation_J_per_m2": 1.02, "shortest_distance_across_A": 2.05, "interface_dipole_eV": 1.24}, "standard_errors": {}, "definitions": {"electron_barrier_eV": "The substrate's conduction edge less the Fermi level.", "hole_barrier_eV": "The Fermi level less the substrate's valence edge.", "work_of_separation_J_per_m2": "The energy to part the interface into two relaxed slabs, with the film still strained.", "shortest_distance_across_A": "The shortest distance between an atom of the substrate and one of the film.", "interface_dipole_eV": "How far joining raises the film's levels against the substrate's, from where a common vacuum level puts them."}, "search": ["the learned potential PET-MAD, with D3's dispersion, relaxed 32 placings, and has a work of separation of 1.02 J/m² for this one", "La₂SiO₅ ends, before relaxing and in one cell of its face, in O, La₂O₂ at 0.8 Å, SiO at 1.3 Å, O at 1.6 Å", "WB ends, before relaxing and in one cell of its face, in B, W at 0.7 Å, W at 2.5 Å"], "other_endings": [], "bonding": "shortest distance across 2.05 Å (W–O, the film's atom first); contacts within 1.17 times their covalent radii and 0.7 Å of both atoms' shortest: W–O 3.2 per nm² at 2.05–2.49 Å, B–La 4.9 per nm² at 2.68–3.30 Å, W–La 3.2 per nm² at 3.33–3.57 Å", "structure": {"cell_A": [[7.012, 0.0, 0.0], [1.088, 17.588, 0.0], [0.0, 0.0, 44.8]], "symbols": "O La O O La Si O O O O Si La O O La O O La O O La Si O O O O Si La O O La O O La O O La Si O O O O Si La O O La O O La O O La Si O O O O Si La O O La O O La O O La Si O O O O Si La O O La O O La O O La Si O O O O Si La O O La O O La O O La Si O O O O Si La O O La O O La O O La Si O O O O Si La O O La O O La O O La Si O O O O Si La O O La O O La O O La Si O O O O Si La O O La O B W W B B W W B B W W B B W W B B W W B B W W B B W W B B W W B B W W B B W W B B W W B B W W B B W W B B W W B B W W B B W W B B W W B B W W B B W W B B W W B B W W B B W W B B W W B B W W B B W W B B W W B B W W B B W W B B W W B B W W B B W W B B W W B B W W B B W W B B W W B B W W B B W W B B W W B B W W B", "substrate_atoms": 160, "positions_from_the_learned_potential_A": [[6.73, 3.74, 6.62], [0.92, 5.48, 7.66], [6.83, 1.08, 7.4], [1.03, 7.81, 7.41], [5.91, 8.63, 7.46], [6.63, 2.65, 7.77], [5.76, 6.3, 7.85], [3.27, 5.42, 8.2], [0.81, 3.13, 8.83], [5.29, 2.62, 8.77], [4.55, 6.11, 8.92], [5.16, 0.14, 9.1], [2.8, 0.94, 9.22], [4.35, 7.7, 9.33], [3.1, 3.39, 9.61], [4.91, 5.21, 10.22], [1.33, 5.25, 10.25], [6.54, 3.4, 10.98], [0.95, 7.77, 11.11], [6.35, 1.0, 11.14], [1.57, 0.08, 11.16], [1.12, 6.2, 11.53], [1.72, 2.57, 11.59], [4.19, 3.19, 11.85], [6.88, 5.59, 12.39], [2.35, 6.22, 12.64], [2.91, 2.63, 12.7], [2.44, 8.69, 13.05], [4.71, 7.8, 13.06], [3.11, 1.05, 13.11], [4.55, 5.37, 13.27], [2.68, 3.58, 13.97], [6.18, 3.58, 14.01], [1.04, 5.37, 14.71], [6.62, 1.05, 14.87], [1.2, 7.8, 14.91], [5.95, 8.69, 14.93], [6.42, 2.63, 15.28], [5.85, 6.22, 15.33], [3.38, 5.59, 15.58], [0.67, 3.2, 16.14], [5.21, 2.58, 16.39], [4.64, 6.17, 16.45], [5.11, 0.1, 16.8], [2.85, 0.99, 16.81], [4.44, 7.74, 16.86], [3.01, 3.42, 17.02], [4.88, 5.21, 17.72], [1.37, 5.21, 17.76], [6.52, 3.42, 18.46], [0.94, 7.74, 18.62], [6.35, 0.99, 18.67], [1.61, 0.1, 18.68], [1.13, 6.17, 19.03], [1.7, 2.58, 19.08], [4.18, 3.2, 19.33], [6.87, 5.63, 19.89], [2.35, 6.24, 20.15], [2.92, 2.63, 20.2], [2.48, 8.73, 20.56], [4.73, 7.84, 20.61], [3.1, 1.07, 20.63], [4.55, 5.4, 20.78], [2.72, 3.65, 21.44], [6.22, 3.67, 21.49], [1.01, 5.38, 22.17], [6.72, 1.13, 22.31], [1.24, 7.84, 22.47], [5.98, 8.71, 22.53], [6.5, 2.7, 22.76], [5.77, 6.37, 22.77], [3.37, 5.62, 23.34], [0.78, 3.34, 23.51], [5.22, 2.55, 23.74], [4.72, 6.22, 24.05], [5.15, 0.17, 24.23], [2.97, 0.99, 24.04], [4.46, 7.76, 24.62], [3.05, 3.2, 24.27], [5.48, 5.28, 25.08], [3.77, 12.53, 6.62], [4.97, 14.27, 7.66], [3.87, 9.87, 7.4], [5.08, 16.6, 7.41], [2.95, 17.43, 7.46], [3.67, 11.44, 7.77], [2.8, 15.09, 7.85], [7.32, 14.22, 8.2], [4.86, 11.93, 8.83], [2.33, 11.42, 8.77], [1.59, 14.9, 8.92], [2.2, 8.94, 9.1], [6.85, 9.73, 9.22], [1.39, 16.5, 9.33], [7.15, 12.19, 9.61], [1.95, 14.01, 10.22], [5.38, 14.05, 10.25], [3.57, 12.19, 10.98], [5.0, 16.56, 11.11], [3.38, 9.79, 11.14], [5.62, 8.87, 11.16], [5.17, 15.0, 11.53], [5.77, 11.36, 11.59], [1.23, 11.99, 11.85], [3.92, 14.38, 12.39], [6.4, 15.01, 12.64], [6.96, 11.42, 12.7], [6.49, 17.49, 13.05], [1.75, 16.59, 13.06], [7.16, 9.84, 13.11], [1.58, 14.17, 13.27], [6.73, 12.38, 13.97], [3.22, 12.38, 14.01], [5.09, 14.17, 14.71], [3.66, 9.84, 14.87], [5.25, 16.59, 14.91], [2.99, 17.49, 14.93], [3.46, 11.42, 15.28], [2.89, 15.01, 15.33], [7.42, 14.38, 15.58], [4.72, 12.0, 16.14], [2.25, 11.37, 16.39], [1.68, 14.96, 16.45], [2.15, 8.9, 16.8], [6.9, 9.79, 16.81], [1.48, 16.54, 16.86], [7.06, 12.22, 17.02], [1.92, 14.01, 17.72], [5.42, 14.01, 17.76], [3.55, 12.22, 18.46], [4.99, 16.54, 18.62], [3.39, 9.79, 18.67], [5.66, 8.9, 18.68], [5.18, 14.96, 19.03], [5.75, 11.37, 19.08], [1.22, 12.0, 19.33], [3.9, 14.4, 19.86], [6.39, 14.98, 20.13], [6.97, 11.38, 20.18], [6.5, 17.49, 20.58], [1.72, 16.54, 20.53], [7.16, 9.81, 20.59], [1.55, 14.14, 20.72], [6.73, 12.29, 21.47], [3.25, 12.25, 21.35], [5.01, 14.12, 22.1], [3.82, 9.81, 22.39], [5.27, 16.53, 22.43], [2.94, 17.38, 22.52], [3.49, 11.41, 22.72], [2.78, 14.82, 22.87], [7.26, 14.28, 22.96], [4.74, 12.09, 23.5], [2.13, 11.2, 23.6], [1.48, 14.87, 23.87], [2.32, 8.86, 24.26], [7.06, 9.58, 24.79], [1.27, 16.44, 24.16], [7.04, 12.02, 24.24], [1.49, 13.76, 25.05], [0.81, 4.76, 38.18], [2.93, 4.09, 37.69], [0.81, 4.76, 35.85], [7.16, 2.73, 35.2], [1.54, 3.41, 34.11], [3.65, 2.73, 33.4], [1.53, 3.42, 31.62], [6.43, 4.1, 30.91], [7.15, 2.75, 29.84], [2.25, 2.06, 29.21], [7.14, 2.72, 27.35], [2.25, 2.06, 26.89], [6.37, 7.47, 38.18], [1.48, 6.79, 37.69], [6.37, 7.47, 35.85], [5.71, 5.44, 35.2], [7.1, 6.11, 34.11], [2.2, 5.44, 33.4], [7.1, 6.13, 31.6], [4.99, 6.81, 30.89], [5.7, 5.47, 29.86], [0.78, 4.78, 29.16], [5.69, 5.39, 27.1], [0.83, 4.73, 26.81], [2.02, 15.58, 38.18], [4.14, 14.91, 37.69], [2.02, 15.58, 35.85], [1.36, 13.55, 35.2], [2.75, 14.23, 34.11], [4.86, 13.55, 33.4], [2.76, 14.22, 31.62], [7.64, 14.89, 30.92], [1.36, 13.53, 29.86], [3.46, 12.88, 29.16], [1.41, 13.61, 27.14], [3.52, 12.89, 26.84], [6.5, 0.7, 38.18], [1.6, 0.03, 37.69], [6.49, 0.7, 35.85], [6.92, 16.26, 35.2], [1.3, 16.94, 34.11], [3.41, 16.26, 33.4], [1.3, 16.93, 31.63], [5.11, 0.02, 30.93], [6.93, 16.25, 29.86], [2.02, 15.55, 29.19], [6.93, 16.26, 27.38], [2.05, 15.64, 26.91], [5.04, 3.41, 38.18], [7.16, 2.73, 37.69], [5.04, 3.41, 35.85], [4.38, 1.38, 35.2], [5.77, 2.06, 34.11], [0.87, 1.38, 33.4], [5.77, 2.06, 31.63], [3.65, 2.75, 30.92], [4.38, 1.39, 29.87], [6.49, 0.71, 29.2], [4.36, 1.37, 27.4], [6.48, 0.7, 26.86], [3.59, 6.11, 38.18], [5.71, 5.44, 37.69], [3.59, 6.11, 35.85], [2.93, 4.08, 35.2], [4.32, 4.76, 34.11], [6.43, 4.08, 33.4], [4.32, 4.78, 31.62], [2.2, 5.46, 30.88], [2.92, 4.11, 29.85], [5.05, 3.44, 29.18], [2.9, 4.08, 27.4], [5.0, 3.34, 26.87], [7.7, 11.53, 38.18], [2.81, 10.85, 37.69], [7.7, 11.52, 35.85], [7.04, 9.5, 35.2], [1.42, 10.17, 34.11], [3.53, 9.5, 33.4], [1.43, 10.17, 31.6], [6.31, 10.84, 30.87], [7.04, 9.49, 29.86], [2.14, 8.82, 29.12], [7.02, 9.51, 26.82], [2.15, 8.81, 26.87], [6.25, 14.23, 38.18], [1.36, 13.56, 37.69], [6.25, 14.23, 35.85], [5.59, 12.2, 35.2], [6.98, 12.88, 34.11], [2.08, 12.2, 33.4], [6.98, 12.86, 31.61], [4.87, 13.54, 30.89], [5.59, 12.18, 29.81], [7.71, 11.51, 29.12], [5.58, 12.22, 27.32], [7.72, 11.56, 26.88], [4.8, 16.94, 38.18], [6.92, 16.26, 37.69], [4.8, 16.94, 35.85], [4.14, 14.91, 35.2], [5.53, 15.58, 34.11], [7.64, 14.91, 33.4], [5.53, 15.57, 31.62], [3.42, 16.25, 30.91], [4.15, 14.89, 29.83], [6.28, 14.21, 29.16], [4.15, 14.93, 27.35], [6.23, 14.25, 26.81], [2.26, 2.06, 38.18], [4.38, 1.38, 37.69], [2.26, 2.05, 35.85], [1.6, 0.03, 35.2], [2.99, 0.7, 34.11], [5.1, 0.03, 33.4], [2.99, 0.7, 31.63], [0.87, 1.38, 30.92], [1.6, 0.01, 29.84], [4.81, 16.93, 29.19], [1.6, 0.04, 27.37], [4.81, 16.95, 26.83], [4.92, 10.17, 38.18], [7.04, 9.5, 37.69], [4.92, 10.17, 35.85], [4.26, 8.14, 35.2], [5.65, 8.82, 34.11], [0.75, 8.14, 33.4], [5.65, 8.82, 31.6], [3.54, 9.5, 30.86], [4.25, 8.15, 29.85], [6.35, 7.49, 29.1], [4.3, 8.1, 27.08], [6.4, 7.43, 26.81], [3.47, 12.88, 38.18], [5.59, 12.2, 37.69], [3.47, 12.88, 35.85], [2.81, 10.85, 35.2], [4.2, 11.53, 34.11], [6.31, 10.85, 33.4], [4.21, 11.51, 31.59], [2.08, 12.18, 30.89], [2.82, 10.84, 29.8], [4.95, 10.13, 29.1], [2.83, 10.87, 27.31], [4.88, 10.22, 26.73], [2.14, 8.82, 38.18], [4.26, 8.14, 37.69], [2.14, 8.82, 35.85], [1.48, 6.79, 35.2], [2.87, 7.47, 34.11], [4.98, 6.79, 33.4], [2.86, 7.48, 31.6], [0.75, 8.14, 30.86], [1.46, 6.81, 29.8], [3.61, 6.14, 29.16], [1.46, 6.78, 27.3], [3.53, 6.08, 26.87]], "relaxed_positions_A": [[6.73, 3.74, 6.62], [0.92, 5.48, 7.66], [6.83, 1.08, 7.4], [1.03, 7.81, 7.41], [5.91, 8.63, 7.46], [6.63, 2.65, 7.77], [5.76, 6.3, 7.85], [3.27, 5.42, 8.2], [0.81, 3.13, 8.83], [5.29, 2.62, 8.77], [4.55, 6.11, 8.92], [5.16, 0.14, 9.1], [2.8, 0.94, 9.22], [4.35, 7.7, 9.33], [3.1, 3.39, 9.61], [4.91, 5.21, 10.22], [1.33, 5.25, 10.25], [6.54, 3.4, 10.98], [0.95, 7.77, 11.11], [6.35, 1.0, 11.14], [1.57, 0.08, 11.16], [1.12, 6.2, 11.53], [1.72, 2.57, 11.59], [4.19, 3.19, 11.85], [6.88, 5.59, 12.39], [2.35, 6.22, 12.64], [2.91, 2.63, 12.7], [2.44, 8.69, 13.05], [4.71, 7.8, 13.06], [3.11, 1.05, 13.11], [4.55, 5.37, 13.27], [2.68, 3.58, 13.97], [6.18, 3.58, 14.01], [1.04, 5.37, 14.71], [6.62, 1.05, 14.87], [1.2, 7.8, 14.91], [5.95, 8.69, 14.93], [6.42, 2.63, 15.28], [5.85, 6.22, 15.33], [3.38, 5.59, 15.58], [0.67, 3.2, 16.14], [5.21, 2.58, 16.39], [4.64, 6.17, 16.45], [5.11, 0.1, 16.8], [2.85, 0.99, 16.81], [4.44, 7.74, 16.86], [3.01, 3.42, 17.02], [4.88, 5.21, 17.72], [1.37, 5.21, 17.76], [6.52, 3.42, 18.46], [0.94, 7.74, 18.62], [6.35, 0.99, 18.67], [1.61, 0.1, 18.68], [1.13, 6.17, 19.03], [1.7, 2.58, 19.08], [4.18, 3.2, 19.33], [6.87, 5.61, 19.88], [2.34, 6.24, 20.16], [2.92, 2.63, 20.21], [2.47, 8.73, 20.54], [4.72, 7.84, 20.59], [3.09, 1.06, 20.65], [4.55, 5.42, 20.76], [2.75, 3.65, 21.45], [6.21, 3.67, 21.5], [0.99, 5.39, 22.16], [6.74, 1.12, 22.3], [1.21, 7.84, 22.47], [5.97, 8.73, 22.56], [6.52, 2.69, 22.76], [5.76, 6.4, 22.76], [3.35, 5.65, 23.33], [0.8, 3.35, 23.5], [5.26, 2.52, 23.77], [4.71, 6.25, 24.04], [5.13, 0.16, 24.22], [2.97, 1.02, 24.05], [4.45, 7.77, 24.63], [3.09, 3.24, 24.2], [5.45, 5.27, 25.06], [3.77, 12.53, 6.62], [4.97, 14.27, 7.66], [3.87, 9.87, 7.4], [5.08, 16.6, 7.41], [2.95, 17.43, 7.46], [3.67, 11.44, 7.77], [2.8, 15.09, 7.85], [7.32, 14.22, 8.2], [4.86, 11.93, 8.83], [2.33, 11.42, 8.77], [1.59, 14.9, 8.92], [2.2, 8.94, 9.1], [6.85, 9.73, 9.22], [1.39, 16.5, 9.33], [7.15, 12.19, 9.61], [1.95, 14.01, 10.22], [5.38, 14.05, 10.25], [3.57, 12.19, 10.98], [5.0, 16.56, 11.11], [3.38, 9.79, 11.14], [5.62, 8.87, 11.16], [5.17, 15.0, 11.53], [5.77, 11.36, 11.59], [1.23, 11.99, 11.85], [3.92, 14.38, 12.39], [6.4, 15.01, 12.64], [6.96, 11.42, 12.7], [6.49, 17.49, 13.05], [1.75, 16.59, 13.06], [7.16, 9.84, 13.11], [1.58, 14.17, 13.27], [6.73, 12.38, 13.97], [3.22, 12.38, 14.01], [5.09, 14.17, 14.71], [3.66, 9.84, 14.87], [5.25, 16.59, 14.91], [2.99, 17.49, 14.93], [3.46, 11.42, 15.28], [2.89, 15.01, 15.33], [7.42, 14.38, 15.58], [4.72, 12.0, 16.14], [2.25, 11.37, 16.39], [1.68, 14.96, 16.45], [2.15, 8.9, 16.8], [6.9, 9.79, 16.81], [1.48, 16.54, 16.86], [7.06, 12.22, 17.02], [1.92, 14.01, 17.72], [5.42, 14.01, 17.76], [3.55, 12.22, 18.46], [4.99, 16.54, 18.62], [3.39, 9.79, 18.67], [5.66, 8.9, 18.68], [5.18, 14.96, 19.03], [5.75, 11.37, 19.08], [1.22, 12.0, 19.33], [3.9, 14.39, 19.87], [6.38, 14.99, 20.14], [6.97, 11.38, 20.19], [6.5, 17.49, 20.57], [1.72, 16.55, 20.54], [7.16, 9.81, 20.61], [1.55, 14.14, 20.73], [6.74, 12.29, 21.48], [3.25, 12.26, 21.36], [5.01, 14.11, 22.1], [3.8, 9.81, 22.37], [5.26, 16.53, 22.44], [2.94, 17.37, 22.53], [3.49, 11.4, 22.71], [2.78, 14.84, 22.87], [7.26, 14.29, 22.97], [4.75, 12.06, 23.51], [2.15, 11.19, 23.63], [1.47, 14.87, 23.88], [2.29, 8.85, 24.24], [7.06, 9.58, 24.77], [1.26, 16.42, 24.22], [7.06, 12.01, 24.24], [1.51, 13.74, 25.05], [0.8, 4.76, 38.18], [2.92, 4.08, 37.68], [0.8, 4.76, 35.85], [7.14, 2.73, 35.19], [1.52, 3.4, 34.11], [3.64, 2.73, 33.4], [1.52, 3.42, 31.62], [6.41, 4.1, 30.92], [7.13, 2.73, 29.86], [2.23, 2.04, 29.21], [7.12, 2.72, 27.33], [2.24, 2.07, 26.94], [6.36, 7.46, 38.18], [1.47, 6.79, 37.68], [6.36, 7.46, 35.85], [5.69, 5.43, 35.19], [7.09, 6.11, 34.11], [2.19, 5.43, 33.4], [7.1, 6.12, 31.61], [4.97, 6.8, 30.9], [5.69, 5.47, 29.85], [0.75, 4.77, 29.17], [5.65, 5.39, 27.1], [0.79, 4.75, 26.86], [2.01, 15.58, 38.18], [4.13, 14.9, 37.68], [2.01, 15.58, 35.85], [1.34, 13.55, 35.19], [2.73, 14.23, 34.11], [4.85, 13.55, 33.4], [2.74, 14.21, 31.63], [7.63, 14.89, 30.92], [1.34, 13.52, 29.85], [3.44, 12.89, 29.18], [1.41, 13.6, 27.14], [3.5, 12.89, 26.91], [6.48, 0.7, 38.18], [1.59, 0.02, 37.68], [6.48, 0.7, 35.85], [6.9, 16.26, 35.19], [1.28, 16.93, 34.11], [3.4, 16.26, 33.4], [1.27, 16.93, 31.62], [5.09, 0.02, 30.91], [6.91, 16.25, 29.85], [2.02, 15.55, 29.21], [6.93, 16.25, 27.38], [2.04, 15.62, 26.97], [5.03, 3.4, 38.18], [7.15, 2.73, 37.68], [5.03, 3.4, 35.85], [4.36, 1.37, 35.19], [5.76, 2.05, 34.11], [0.86, 1.37, 33.4], [5.75, 2.05, 31.63], [3.64, 2.74, 30.91], [4.37, 1.39, 29.85], [6.49, 0.7, 29.18], [4.34, 1.37, 27.42], [6.49, 0.68, 26.9], [3.58, 6.11, 38.18], [5.7, 5.43, 37.68], [3.58, 6.11, 35.85], [2.91, 4.08, 35.19], [4.31, 4.76, 34.11], [6.42, 4.08, 33.4], [4.3, 4.77, 31.62], [2.18, 5.45, 30.88], [2.89, 4.1, 29.83], [5.04, 3.44, 29.19], [2.87, 4.08, 27.41], [4.98, 3.34, 26.91], [7.69, 11.52, 38.18], [2.8, 10.85, 37.68], [7.69, 11.52, 35.85], [7.02, 9.49, 35.19], [1.4, 10.17, 34.11], [3.52, 9.49, 33.4], [1.41, 10.16, 31.61], [6.3, 10.83, 30.87], [7.04, 9.49, 29.84], [2.12, 8.82, 29.13], [7.04, 9.51, 26.86], [2.14, 8.81, 26.91], [6.24, 14.23, 38.18], [1.34, 13.55, 37.68], [6.24, 14.23, 35.85], [5.57, 12.2, 35.19], [6.96, 12.87, 34.11], [2.07, 12.2, 33.4], [6.96, 12.86, 31.61], [4.86, 13.54, 30.89], [5.57, 12.18, 29.8], [7.7, 11.5, 29.15], [5.56, 12.21, 27.34], [7.73, 11.54, 26.93], [4.79, 16.93, 38.18], [6.91, 16.26, 37.68], [4.79, 16.93, 35.85], [4.12, 14.9, 35.19], [5.51, 15.58, 34.11], [7.63, 14.9, 33.4], [5.52, 15.57, 31.62], [3.4, 16.25, 30.93], [4.15, 14.89, 29.85], [6.27, 14.21, 29.15], [4.15, 14.92, 27.36], [6.23, 14.23, 26.83], [2.25, 2.05, 38.18], [4.37, 1.38, 37.68], [2.25, 2.05, 35.85], [1.58, 0.02, 35.19], [2.98, 0.7, 34.11], [5.09, 0.02, 33.4], [2.98, 0.7, 31.63], [0.85, 1.38, 30.93], [1.58, 0.0, 29.86], [4.79, 16.93, 29.18], [1.6, 0.04, 27.35], [4.8, 16.95, 26.86], [4.91, 10.17, 38.18], [7.03, 9.49, 37.68], [4.91, 10.17, 35.85], [4.24, 8.14, 35.19], [5.63, 8.82, 34.11], [0.74, 8.14, 33.4], [5.63, 8.82, 31.62], [3.52, 9.49, 30.87], [4.23, 8.15, 29.83], [6.32, 7.49, 29.13], [4.28, 8.11, 27.1], [6.37, 7.44, 26.87], [3.46, 12.88, 38.18], [5.58, 12.2, 37.68], [3.46, 12.87, 35.85], [2.79, 10.84, 35.19], [4.18, 11.52, 34.11], [6.3, 10.84, 33.4], [4.19, 11.51, 31.6], [2.07, 12.18, 30.9], [2.82, 10.84, 29.8], [4.94, 10.12, 29.11], [2.82, 10.86, 27.31], [4.9, 10.21, 26.77], [2.13, 8.82, 38.18], [4.25, 8.14, 37.68], [2.13, 8.81, 35.85], [1.46, 6.79, 35.19], [2.85, 7.46, 34.11], [4.97, 6.79, 33.4], [2.84, 7.47, 31.61], [0.73, 8.14, 30.86], [1.45, 6.79, 29.79], [3.61, 6.13, 29.16], [1.44, 6.77, 27.33], [3.52, 6.07, 26.9]], "largest_force_eV_per_A": 0.062}, "run_times": ["structure search with the learned potential PET-MAD and D3 (316 atoms): 593 s on 16 vCPUs (Intel Xeon).", "r²SCAN+rVV10 potentials and edges of a bulk crystal in our DFT code (32 atoms): 19 s on 16 vCPUs (Intel Xeon).", "HSE06 band edges of a bulk crystal in our DFT code (32 atoms): 12 s on 60 vCPUs (AMD EPYC).", "r²SCAN+rVV10 relaxation of a slab in our DFT code, 3 runs (156 to 316 atoms): 139 to 1,388 s each on 16 vCPUs (AMD EPYC, Intel Xeon).", "r²SCAN+rVV10 single point of a slab in our DFT code (316 atoms): 340 s on 60 vCPUs (AMD EPYC).", "r²SCAN+rVV10 single point of a slab in our DFT code, 2 runs (156 to 160 atoms): 56 to 234 s each on 16 vCPUs (AMD EPYC, Intel Xeon)."]}